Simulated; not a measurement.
{"material": "amorphous Ge₂₁S₇₉", "family": "chalcogenide glasses", "design": {"Ge": 21, "As": 0, "Sb": 0, "Si": 0, "Ga": 0, "chalcogens": {"S": 100}}, "nominal_atomic_percent": {"Ge": 21, "S": 79.0}, "method": "One small cell of this glass, which a learned potential quenched from the melt. r²SCAN-D3 in the DFT code relaxed the atoms without spin, in a cell whose volume the potential had set, and HSE06 was run on the result. A gap lies between a cell's highest filled and lowest empty levels at Γ. The gap without tail states leaves about four orbitals per hundred atoms out of each band. The formation energy is from the elements' crystals, with no correction. The quench is many orders of magnitude faster than any real melt's, and the glass has no hydrogen or pores, so a deposited film may be denser or lighter. This composition may crystallise or unmix when it is really melted. In tests r²SCAN-D3 lowered the potential's resting cells by 20 to 75 meV/atom, so the potential's structures are approximate.", "check_against_measurements": "None of these values has been checked against measurements.", "atoms_in_the_cell": {"Ge": 17, "S": 64}, "shows_crystalline_order": false, "formation_energy_ev_per_atom": -0.131, "r2scan_gap_ev": 0.067, "r2scan_gap_without_tail_states_ev": 2.48, "hse06_gap_ev": 0.125, "hse06_gap_without_tail_states_ev": 3.182, "relaxation": {"converged": true, "steps": 17, "energy_change_ev": -1.686, "largest_force_left_ev_per_angstrom": 0.041}, "structure_from_the_learned_potential": {"cubic_cell_side_angstrom": 13.4, "positions_angstrom": {"Ge": [[5.753, 9.589, 11.399], [0.576, 4.568, 0.577], [5.604, 1.745, 11.36], [11.517, 9.884, 7.419], [11.519, 3.475, 1.685], [8.902, 8.133, 6.599], [2.991, 3.993, 11.641], [5.643, 12.351, 9.178], [5.634, 4.525, 3.29], [11.109, 9.115, 4.202], [8.237, 3.048, 3.346], [4.22, 11.194, 13.348], [12.44, 12.13, 5.093], [9.169, 2.125, 8.029], [5.426, 6.186, 10.973], [10.401, 1.347, 5.505], [3.179, 6.006, 8.002]], "S": [[6.952, 0.147, 10.561], [1.52, 4.635, 8.668], [9.318, 10.235, 7.219], [6.827, 4.633, 10.073], [12.222, 12.696, 10.546], [12.719, 11.756, 7.283], [4.411, 5.307, 12.742], [8.879, 12.86, 0.403], [3.57, 9.594, 11.936], [9.849, 0.131, 7.313], [1.888, 7.449, 1.889], [10.143, 3.379, 6.435], [10.599, 11.31, 4.11], [3.198, 9.159, 6.979], [12.463, 0.947, 4.766], [3.882, 2.549, 10.178], [6.268, 10.183, 9.334], [11.333, 1.269, 1.35], [9.854, 4.493, 2.748], [0.733, 12.275, 2.334], [3.661, 3.464, 5.972], [2.372, 7.37, 6.378], [3.37, 13.389, 3.951], [6.338, 1.043, 6.498], [4.784, 12.331, 2.929], [5.523, 6.381, 2.337], [4.033, 7.289, 9.616], [9.24, 7.904, 4.401], [1.261, 6.666, 0.093], [9.922, 2.678, 10.071], [3.612, 12.781, 9.331], [12.177, 8.436, 2.33], [3.509, 4.076, 4.018], [6.858, 7.698, 11.802], [9.619, 1.341, 0.191], [4.63, 9.711, 5.626], [12.582, 1.182, 11.232], [10.259, 7.654, 9.583], [5.811, 8.056, 5.292], [7.14, 3.397, 11.668], [1.901, 0.544, 2.641], [0.321, 7.342, 3.176], [1.905, 2.915, 13.261], [6.75, 7.615, 7.052], [10.237, 12.3, 10.873], [11.878, 8.917, 9.428], [11.915, 4.449, 13.113], [4.8, 4.814, 7.017], [6.516, 2.91, 1.93], [6.402, 11.092, 12.928], [10.056, 6.608, 7.83], [12.45, 8.56, 5.884], [0.065, 3.963, 2.671], [11.948, 2.44, 9.745], [1.332, 5.182, 10.646], [7.175, 4.227, 4.911], [4.853, 1.083, 13.399], [0.795, 11.17, 4.054], [3.352, 13.21, 12.824], [8.908, 0.985, 3.877], [3.867, 10.683, 2.11], [6.496, 12.502, 7.056], [6.911, 2.295, 8.002], [10.212, 11.64, 12.837]]}}, "structure_relaxed_by_dft": {"cubic_cell_side_angstrom": 13.4, "positions_angstrom": {"Ge": [[5.706, 9.628, 11.334], [0.681, 4.476, 0.822], [5.482, 1.74, 11.471], [11.91, 9.909, 7.318], [11.54, 3.426, 1.767], [9.117, 8.055, 6.814], [2.931, 3.973, 11.711], [5.211, 12.378, 9.087], [5.651, 4.761, 3.275], [10.835, 9.34, 4.167], [8.21, 3.217, 3.366], [4.36, 11.054, 0.07], [12.421, 12.227, 4.949], [9.194, 2.236, 7.961], [5.407, 6.142, 10.869], [10.309, 1.388, 5.437], [3.105, 5.877, 7.924]], "S": [[6.563, 0.11, 10.435], [1.448, 4.524, 8.69], [9.707, 10.064, 7.596], [6.844, 4.542, 10.13], [12.309, 12.658, 10.572], [12.818, 11.912, 7.135], [4.355, 5.397, 12.665], [8.724, 13.263, 0.001], [3.572, 9.546, 12.02], [9.753, 0.213, 7.267], [0.854, 7.149, 2.702], [10.171, 3.42, 6.321], [10.422, 11.536, 4.211], [3.094, 9.09, 6.935], [12.397, 1.046, 4.749], [3.75, 2.483, 10.279], [6.065, 10.301, 9.252], [11.288, 1.245, 1.418], [9.928, 4.528, 2.805], [1.066, 12.791, 2.312], [3.772, 3.236, 5.944], [2.243, 7.329, 6.397], [3.74, 12.981, 4.221], [6.364, 1.178, 6.376], [5.12, 12.02, 3.026], [5.221, 6.646, 2.471], [4.082, 7.199, 9.412], [9.058, 8.074, 4.588], [1.538, 6.559, 0.848], [9.994, 2.951, 9.921], [3.216, 12.739, 8.629], [11.415, 8.82, 2.081], [3.61, 4.011, 4.056], [6.838, 7.718, 11.492], [9.858, 1.52, 13.319], [4.79, 9.343, 5.712], [12.533, 1.235, 11.107], [11.096, 7.593, 9.449], [5.868, 7.634, 5.793], [7.037, 3.368, 11.788], [2.498, 0.749, 3.132], [12.226, 6.998, 2.634], [2.062, 2.927, 0.066], [7.056, 7.49, 7.494], [10.33, 12.114, 10.726], [12.794, 8.683, 8.974], [12.061, 4.421, 13.237], [4.757, 4.584, 7.12], [6.553, 3.158, 1.907], [6.51, 10.941, 12.95], [10.513, 6.534, 7.805], [12.527, 8.779, 5.483], [0.082, 3.714, 2.825], [11.989, 2.475, 9.584], [1.304, 5.128, 10.632], [7.199, 4.456, 4.905], [4.879, 1.016, 0.124], [0.722, 11.395, 3.72], [3.448, 13.046, 12.952], [8.751, 1.107, 3.852], [4.137, 10.395, 2.204], [6.256, 12.662, 6.924], [6.911, 2.432, 7.885], [9.938, 11.709, 12.694]]}}, "run_times": ["a learned potential's quench at 0.5 K/ps in LAMMPS, 4 melts to a run, 4 runs (400 atoms): 6,098 to 6,689 s each on 4 vCPUs (AMD EPYC).", "a learned potential's quench of 6 small cells in LAMMPS (81 atoms): 247 s on 4 vCPUs (AMD EPYC).", "r²SCAN-D3 relaxation, 6 runs (81 atoms): 79 to 479 s each on 16 vCPUs (AMD EPYC, Intel Xeon).", "r²SCAN-D3 single point, 6 runs (81 atoms): 7 to 17 s each on 16 vCPUs (AMD EPYC, Intel Xeon).", "HSE06 single point, 5 runs (81 atoms): 17 to 48 s each on 16 vCPUs (AMD EPYC, Intel Xeon).", "HSE06 single point (81 atoms): 254 s on 16 vCPUs (Intel Xeon)."]}